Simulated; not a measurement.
{"material": "R-3 ZnPdF₆(01-12) on R3m InGaZnO₄(11-20)", "family": "junctions of semiconductors and insulators", "design": {"substrate": "InGaZnO4", "film": "ZnPdF6", "fit": 1}, "method": "One abrupt interface between two stoichiometric slabs in vacuum, at 0 K, with the film strained to the substrate. Indices are on the axes of each space group's standard setting. Each crystal was relaxed beforehand in r²SCAN+rVV10 in VASP. The learned potential PET-MAD ranked its faces and endings, and with D3 chose the arrangement, and but for magnetic metals and some other magnets set the film's thinning and inner displacements and each slab's far face, which DFT holds as they are. r²SCAN+rVV10 in our DFT code (PAW, 480 eV, dipole correction) relaxed up to 6 Å on each side of the interface, and the same atoms of each slab alone, for up to three pairs of endings. The values are those of the pair with the highest work of separation less the cost of its two cuts, which is the potential's less what the bare slabs gain in DFT. Band edges are those of the unstrained bulk crystals in HSE06, plus any spin–orbit shift from r²SCAN in VASP, lined up by the atoms' potentials in each slab's middle, and followed to the interface along any field there.", "check_against_measurements": {"summary": "The valence offsets were compared with published measurements on 103 pairs, whatever face was measured, and the conduction offsets on 40, many of them derived from measured gaps. They were 0.91 and 0.93 eV off (root mean square). Half of the valence offsets were within 0.38 eV, but 19 missed by over 1 eV, and the worst by 3.9 eV. Sorted afterwards, those with a face that is said to be made neutral by a partly filled plane, or with a warning of a field, did no better than predicting no change, and those with a gap of over 6 eV were about 1.2 eV off. The work and the dipole are unchecked. About a fifth of the library was added after this comparison: most of its magnets, ordered alloys and semimetals, every crystal of over 24 atoms, and those with Pr, Nd or a noble gas.", "properties": {"valence offset": {"bar": "missed, with a mean error in a change of 0.92 eV, against a bar of 0.35 and 1.76 for predicting no change", "least_change_taken_as_resolved": "0.95 eV"}, "conduction offset": {"bar": "missed, with a mean error in a change of 0.70 eV, against a bar of 0.35 and 1.42 for predicting no change", "least_change_taken_as_resolved": "0.95 eV"}}}, "known_limit": "Our DFT code often warns that a k-mesh, which is shifted off Γ, lacks the crystal's symmetry. For 107 bulk crystals with that warning, the HSE06 gaps were within 0.1 eV of VASP's. Its effect on the slabs is untested.", "warnings": ["InGaZnO₄ is a small ordered cell, which stands for a crystal whose mixed atoms are usually disordered. Its gap and band edges may differ from a random one's by a few tenths of an eV.", "Nothing tests how far the two crystals would react in time, or whether this interface could be grown. Other faces, endings or oxygen contents can give very different values."], "caution": "Some of these results are doubtful; see the notes after them.", "substrate": {"formula": "InGaZnO4", "space_group": "R3m", "lattice_lengths_A": [3.31, 3.31, 25.721], "face": "(11-20)", "cells_in_the_ending": 1, "outer_planes_before_relaxing": "InGaZnO₄, InGaZnO₄ at 1.7 Å", "on_the_relaxed_bare_face": "each element's outermost atom lies at a depth of 0.0 Å for O, 0.3 Å for In, 0.3 Å for Ga and 0.4 Å for Zn", "hse06_gap_eV": 2.99, "r2scan_rvv10_gap_without_spin_orbit_coupling_eV": 1.71, "spin_orbit_coupling_included": true, "bare_ionisation_energy_eV": 7.15, "bare_electron_affinity_eV": 4.16}, "film": {"formula": "ZnPdF6", "space_group": "R-3", "lattice_lengths_A": [4.864, 4.864, 13.649], "face": "(01-12)", "cells_in_the_ending": 1, "outer_planes_before_relaxing": "F, F₂ at 1.2 Å, ZnPd at 1.7 Å, F₂ at 2.3 Å (the cut goes through a plane of F₂, and leaves it partly filled, with F)", "on_the_relaxed_bare_face": "each element's outermost atom lies at a depth of 0.0 Å for F, 1.7 Å for Pd and 1.9 Å for Zn", "note": "The lattice lengths are the unstrained crystal's, and the bare levels the strained film's.", "hse06_gap_eV": 3.9, "r2scan_rvv10_gap_without_spin_orbit_coupling_eV": 2.19, "spin_orbit_coupling_included": true, "bare_ionisation_energy_eV": 11.13, "bare_electron_affinity_eV": 7.23}, "fit": "4 cells of ZnPdF₆(01-12) on 2 of InGaZnO₄(11-20), with [2-1-10] along [2-201], in 98.3 Å² and 346 atoms; the film is strained by −2.1% and −3.5% in the plane and +1.2% along its normal", "values": {"valence_offset_eV": -2.56, "conduction_offset_eV": -1.65, "work_of_separation_J_per_m2": 0.75, "shortest_distance_across_A": 1.84, "interface_dipole_eV": 1.42, "alignment": "staggered (type II), with the lower conduction edge in ZnPdF₆ and the higher valence edge in InGaZnO₄"}, "standard_errors": {}, "definitions": {"valence_offset_eV": "The film's valence edge less the substrate's.", "conduction_offset_eV": "The film's conduction edge less the substrate's.", "work_of_separation_J_per_m2": "The energy to part the interface into two relaxed slabs, with the film still strained.", "shortest_distance_across_A": "The shortest distance between an atom of the substrate and one of the film.", "interface_dipole_eV": "How far joining raises the film's levels against the substrate's, from where a common vacuum level puts them."}, "search": ["the learned potential PET-MAD, with D3's dispersion, relaxed 32 placings, and has a work of separation of 1.04 J/m² for this one", "InGaZnO₄ ends, before relaxing and in one cell of its face, in InGaZnO₄, InGaZnO₄ at 1.7 Å", "ZnPdF₆ ends, before relaxing and in one cell of its face, in F, F₂ at 1.2 Å, ZnPd at 1.7 Å, F₂ at 2.3 Å (the cut goes through a plane of F₂, and leaves it partly filled, with F)"], "other_endings": [], "bonding": "shortest distance across 1.84 Å (F–Ga, the film's atom first); contacts within 1.17 times their covalent radii and 0.7 Å of both atoms' shortest: F–Ga 2.0 per nm² at 1.84–2.02 Å, Pd–O 1.0 per nm² at 1.97 Å, F–In 3.1 per nm² at 2.10–2.24 Å", "structure": {"cell_A": [[-3.822, 8.574, 0.0], [-11.466, 0.0, 0.0], [0.0, 0.0, 53.76]], "symbols": "Zn In Ga O O O O Zn In Ga O O O O Zn In Ga O O O O Zn In Ga O O O O Zn In Ga O O O O Zn In Ga O O O O Zn In Ga O O O O Zn In Ga O O O O Zn In Ga O O O O Zn In Ga O O O O Zn In Ga O O O O Zn In Ga O O O O Zn In Ga O O O O Zn In Ga O O O O Zn In Ga O O O O Zn In Ga O O O O Zn In Ga O O O O Zn In Ga O O O O Zn In Ga O O O O Zn In Ga O O O O Zn In Ga O O O O Zn In Ga O O O O F F F Zn Pd F F F F F F Zn Pd F F F F F F Zn Pd F F F F F F Zn Pd F F F F F F Zn Pd F F F F F F Zn Pd F F F F F F Zn Pd F F F F F F Zn Pd F F F F F F Zn Pd F F F F F F Zn Pd F F F F F F Zn Pd F F F F F F Zn Pd F F F F F F Zn Pd F F F F F F Zn Pd F F F F F F Zn Pd F F F F F F Zn Pd F F F F F F Zn Pd F F F F F F Zn Pd F F F F F F Zn Pd F F F F F F Zn Pd F F F F F F Zn Pd F F F F F F Zn Pd F F F F F F Zn Pd F F F F F F Zn Pd F F F", "substrate_atoms": 154, "positions_from_the_learned_potential_A": [[-11.1, 0.28, 7.26], [-3.8, 3.44, 7.15], [-13.57, 6.02, 7.16], [-3.95, 5.73, 7.03], [-13.36, 7.83, 6.92], [-13.31, 4.18, 6.89], [-11.15, 2.14, 7.0], [-6.64, 8.57, 8.54], [-12.4, 3.05, 8.56], [-10.54, 6.09, 8.64], [-12.43, 6.1, 8.71], [-10.44, 8.07, 8.53], [-4.85, 4.14, 8.88], [-2.82, 2.0, 8.56], [-15.27, 8.55, 10.31], [-3.82, 2.96, 10.32], [-13.38, 6.05, 10.32], [-3.82, 6.18, 10.3], [-13.33, 8.07, 10.26], [-1.95, 4.1, 10.29], [-11.49, 1.94, 10.29], [-2.87, 0.01, 11.95], [-12.42, 3.03, 11.95], [-10.51, 6.06, 11.95], [-12.42, 6.07, 11.95], [-10.51, 8.02, 11.95], [-4.78, 4.11, 11.95], [-2.87, 1.97, 11.95], [-11.47, 0.01, 13.6], [-3.82, 3.03, 13.6], [-13.38, 6.06, 13.6], [-3.82, 6.07, 13.6], [-13.38, 8.02, 13.6], [-1.91, 4.11, 13.6], [-11.47, 1.97, 13.6], [-2.87, 0.01, 15.26], [-12.42, 3.03, 15.26], [-10.51, 6.06, 15.26], [-12.42, 6.07, 15.26], [-10.51, 8.02, 15.26], [-4.78, 4.11, 15.26], [-2.87, 1.97, 15.26], [-11.47, 0.01, 16.91], [-3.82, 3.03, 16.91], [-13.38, 6.06, 16.91], [-3.82, 6.07, 16.91], [-13.38, 8.02, 16.91], [-1.91, 4.11, 16.91], [-11.47, 1.97, 16.91], [-2.87, 0.01, 18.57], [-12.42, 3.03, 18.57], [-10.51, 6.06, 18.57], [-12.42, 6.07, 18.57], [-10.51, 8.02, 18.57], [-4.78, 4.11, 18.57], [-2.87, 1.97, 18.57], [-11.46, 0.06, 20.19], [-3.81, 3.07, 20.24], [-13.39, 6.03, 20.21], [-3.84, 6.02, 20.22], [-13.42, 8.0, 20.17], [-1.9, 4.09, 20.22], [-11.45, 2.01, 20.19], [-2.85, 0.01, 21.93], [-12.44, 3.01, 21.96], [-10.47, 6.06, 21.86], [-12.38, 6.1, 21.81], [-10.51, 8.06, 21.77], [-4.81, 4.11, 21.91], [-2.86, 1.96, 21.83], [-15.18, 8.4, 23.39], [-3.82, 3.05, 23.53], [-13.39, 6.05, 23.47], [-3.79, 6.38, 23.45], [-13.3, 7.99, 23.47], [-2.04, 4.18, 23.44], [-11.31, 1.71, 23.23], [-5.37, 0.28, 7.26], [-9.53, 3.44, 7.15], [-7.84, 6.02, 7.16], [-9.68, 5.73, 7.03], [-7.63, 7.83, 6.92], [-7.58, 4.18, 6.89], [-5.42, 2.14, 7.0], [-12.37, 8.57, 8.54], [-6.66, 3.05, 8.56], [-4.81, 6.09, 8.64], [-6.7, 6.1, 8.71], [-4.71, 8.07, 8.53], [-10.59, 4.14, 8.88], [-8.55, 2.0, 8.56], [-9.53, 8.55, 10.31], [-9.55, 2.96, 10.32], [-7.65, 6.05, 10.32], [-9.55, 6.18, 10.3], [-7.6, 8.07, 10.26], [-7.68, 4.1, 10.29], [-5.75, 1.94, 10.29], [-8.6, 0.01, 11.95], [-6.69, 3.03, 11.95], [-4.78, 6.06, 11.95], [-6.69, 6.07, 11.95], [-4.78, 8.02, 11.95], [-10.51, 4.11, 11.95], [-8.6, 1.97, 11.95], [-5.73, 0.01, 13.6], [-9.55, 3.03, 13.6], [-7.64, 6.06, 13.6], [-9.55, 6.07, 13.6], [-7.64, 8.02, 13.6], [-7.64, 4.11, 13.6], [-5.73, 1.97, 13.6], [-8.6, 0.01, 15.26], [-6.69, 3.03, 15.26], [-4.78, 6.06, 15.26], [-6.69, 6.07, 15.26], [-4.78, 8.02, 15.26], [-10.51, 4.11, 15.26], [-8.6, 1.97, 15.26], [-5.73, 0.01, 16.91], [-9.55, 3.03, 16.91], [-7.64, 6.06, 16.91], [-9.55, 6.07, 16.91], [-7.64, 8.02, 16.91], [-7.64, 4.11, 16.91], [-5.73, 1.97, 16.91], [-8.6, 0.01, 18.57], [-6.69, 3.03, 18.57], [-4.78, 6.06, 18.57], [-6.69, 6.07, 18.57], [-4.78, 8.02, 18.57], [-10.51, 4.11, 18.57], [-8.6, 1.97, 18.57], [-5.69, 0.02, 20.18], [-9.54, 3.07, 20.22], [-7.63, 6.02, 20.25], [-9.54, 6.03, 20.19], [-7.62, 8.01, 20.26], [-7.61, 4.08, 20.23], [-5.69, 1.98, 20.17], [-12.41, 8.47, 21.82], [-6.63, 2.86, 21.94], [-4.79, 6.05, 21.9], [-6.7, 6.1, 21.92], [-4.82, 8.04, 21.77], [-10.52, 4.1, 21.92], [-8.55, 1.84, 21.71], [-9.29, 8.37, 23.37], [-9.55, 2.8, 23.34], [-7.68, 5.76, 23.53], [-9.4, 6.4, 23.34], [-7.2, 7.77, 23.83], [-7.82, 3.91, 23.32], [-5.45, 1.7, 23.32], [-5.48, 5.58, 46.87], [-3.84, 3.67, 45.79], [-5.93, 1.92, 45.81], [-2.66, 4.98, 44.97], [-6.02, 6.16, 45.19], [-4.2, 6.15, 44.58], [-6.27, 4.35, 44.59], [-4.67, 2.45, 43.39], [-2.58, 4.24, 43.16], [-7.7, 4.53, 42.09], [-4.96, 4.88, 42.07], [-6.5, 5.98, 41.5], [-3.15, 4.89, 41.44], [-6.12, 2.76, 40.85], [-3.35, 3.09, 40.84], [-3.68, 5.48, 39.7], [-6.38, 5.19, 39.58], [-4.79, 3.29, 38.44], [-2.03, 3.62, 38.43], [-3.56, 4.71, 37.83], [-6.91, 5.78, 37.83], [-5.09, 5.79, 37.22], [-7.11, 3.98, 37.21], [-5.52, 2.08, 36.08], [-3.44, 3.93, 35.95], [-3.76, 6.32, 34.81], [-5.79, 4.51, 34.8], [-7.32, 5.6, 34.2], [-3.97, 4.52, 34.2], [-2.16, 4.53, 33.6], [-4.18, 2.72, 33.59], [-4.5, 5.11, 32.45], [-7.2, 4.82, 32.32], [-5.61, 2.92, 31.19], [-2.85, 3.25, 31.17], [-4.4, 4.36, 30.61], [-7.73, 5.41, 30.59], [-5.92, 5.46, 29.94], [-3.17, 5.76, 29.93], [-6.3, 1.68, 28.78], [-4.24, 3.69, 28.66], [-4.61, 6.01, 27.1], [-6.51, 4.16, 27.46], [-8.01, 5.4, 27.06], [-4.7, 4.09, 26.84], [-2.88, 3.9, 26.23], [-4.84, 2.23, 26.51], [-5.01, 4.27, 24.92], [-3.57, 1.3, 46.87], [-5.75, 7.96, 45.79], [-7.84, 6.2, 45.81], [-0.75, 0.7, 44.97], [-4.11, 1.87, 45.19], [-2.29, 1.86, 44.58], [-4.36, 0.07, 44.59], [-6.59, 6.74, 43.39], [-4.5, 8.53, 43.16], [-5.79, 0.24, 42.09], [-3.05, 0.59, 42.07], [-4.58, 1.7, 41.5], [-1.24, 0.6, 41.44], [-8.03, 7.05, 40.85], [-5.26, 7.38, 40.84], [-1.77, 1.19, 39.7], [-4.47, 0.9, 39.58], [-6.7, 7.57, 38.44], [-3.94, 7.91, 38.43], [-1.65, 0.42, 37.83], [-5.0, 1.49, 37.83], [-3.18, 1.5, 37.22], [-9.02, 8.27, 37.21], [-7.44, 6.37, 36.08], [-5.35, 8.22, 35.95], [-1.85, 2.03, 34.81], [-3.88, 0.22, 34.8], [-5.41, 1.31, 34.2], [-2.06, 0.23, 34.2], [-0.25, 0.25, 33.6], [-6.09, 7.01, 33.59], [-2.59, 0.82, 32.45], [-5.29, 0.53, 32.32], [-7.52, 7.2, 31.19], [-4.77, 7.54, 31.17], [-2.47, 0.07, 30.68], [-5.81, 1.11, 30.57], [-4.0, 1.03, 29.89], [-1.32, 1.46, 29.9], [-8.27, 6.07, 28.86], [-7.01, 7.23, 26.95], [-2.44, 1.11, 27.24], [-4.96, 0.01, 25.69], [-6.17, 0.87, 27.03], [-6.77, 8.56, 25.59], [-4.79, 8.27, 25.47], [-7.23, 5.48, 25.28], [-2.58, 1.61, 24.58], [-10.26, 3.44, 46.87], [-8.62, 1.53, 45.79], [-14.53, 8.35, 45.81], [-7.44, 2.84, 44.97], [-10.8, 4.02, 45.19], [-8.98, 4.0, 44.58], [-11.05, 2.21, 44.59], [-9.45, 0.31, 43.39], [-7.36, 2.1, 43.16], [-12.48, 2.39, 42.09], [-9.74, 2.73, 42.07], [-11.27, 3.84, 41.5], [-7.93, 2.75, 41.44], [-10.89, 0.62, 40.85], [-8.13, 0.95, 40.84], [-8.46, 3.33, 39.7], [-11.15, 3.04, 39.58], [-9.56, 1.14, 38.44], [-6.81, 1.48, 38.43], [-8.34, 2.56, 37.83], [-11.68, 3.63, 37.83], [-9.87, 3.65, 37.22], [-11.89, 1.84, 37.21], [-14.12, 8.51, 36.08], [-8.22, 1.79, 35.95], [-8.54, 4.17, 34.81], [-10.56, 2.36, 34.8], [-12.1, 3.45, 34.2], [-8.75, 2.38, 34.2], [-6.94, 2.39, 33.6], [-8.95, 0.58, 33.59], [-9.28, 2.97, 32.45], [-11.98, 2.67, 32.32], [-10.39, 0.77, 31.19], [-7.63, 1.11, 31.17], [-9.16, 2.2, 30.6], [-12.51, 3.26, 30.59], [-10.7, 3.26, 29.95], [-7.91, 3.6, 29.98], [-3.64, 8.11, 28.82], [-8.98, 1.27, 28.7], [-9.13, 3.77, 27.66], [-11.3, 1.91, 27.58], [-1.54, 2.81, 27.22], [-9.46, 2.01, 27.01], [-7.66, 1.95, 26.27], [-9.85, 0.26, 26.23], [-9.97, 2.88, 25.37], [-12.17, 7.73, 46.87], [-10.53, 5.82, 45.79], [-12.62, 4.06, 45.81], [-9.35, 7.13, 44.97], [-12.71, 8.3, 45.19], [-10.89, 8.29, 44.58], [-12.96, 6.5, 44.59], [-11.36, 4.6, 43.39], [-9.27, 6.38, 43.16], [-14.39, 6.67, 42.09], [-11.65, 7.02, 42.07], [-13.18, 8.13, 41.5], [-9.84, 7.03, 41.44], [-12.8, 4.9, 40.85], [-10.04, 5.24, 40.84], [-10.37, 7.62, 39.7], [-13.06, 7.33, 39.58], [-11.47, 5.43, 38.44], [-8.72, 5.76, 38.43], [-10.25, 6.85, 37.83], [-13.6, 7.92, 37.83], [-11.78, 7.93, 37.22], [-13.8, 6.12, 37.21], [-12.21, 4.22, 36.08], [-10.13, 6.07, 35.95], [-10.45, 8.46, 34.81], [-12.48, 6.65, 34.8], [-14.01, 7.74, 34.2], [-10.66, 6.66, 34.2], [-8.85, 6.68, 33.6], [-10.86, 4.87, 33.59], [-11.19, 7.25, 32.45], [-13.89, 6.96, 32.32], [-12.3, 5.06, 31.19], [-9.54, 5.39, 31.17], [-11.08, 6.48, 30.58], [-14.42, 7.55, 30.57], [-12.62, 7.53, 29.93], [-9.87, 7.9, 29.89], [-13.07, 3.86, 28.85], [-11.04, 5.76, 28.61], [-11.23, 7.97, 27.12], [-13.43, 6.27, 27.26], [-3.47, 7.56, 26.98], [-11.56, 6.08, 26.79], [-9.73, 5.96, 26.24], [-11.83, 4.22, 26.42], [-12.07, 6.33, 24.9]], "relaxed_positions_A": [[-11.1, 0.28, 7.26], [-3.8, 3.44, 7.15], [-13.57, 6.02, 7.16], [-3.95, 5.73, 7.03], [-13.36, 7.83, 6.92], [-13.31, 4.18, 6.89], [-11.15, 2.14, 7.0], [-6.64, 8.57, 8.54], [-12.4, 3.05, 8.56], [-10.54, 6.09, 8.64], [-12.43, 6.1, 8.71], [-10.44, 8.07, 8.53], [-4.85, 4.14, 8.88], [-2.82, 2.0, 8.56], [-15.27, 8.55, 10.31], [-3.82, 2.96, 10.32], [-13.38, 6.05, 10.32], [-3.82, 6.18, 10.3], [-13.33, 8.07, 10.26], [-1.95, 4.1, 10.29], [-11.49, 1.94, 10.29], [-2.87, 0.01, 11.95], [-12.42, 3.03, 11.95], [-10.51, 6.06, 11.95], [-12.42, 6.07, 11.95], [-10.51, 8.02, 11.95], [-4.78, 4.11, 11.95], [-2.87, 1.97, 11.95], [-11.47, 0.01, 13.6], [-3.82, 3.03, 13.6], [-13.38, 6.06, 13.6], [-3.82, 6.07, 13.6], [-13.38, 8.02, 13.6], [-1.91, 4.11, 13.6], [-11.47, 1.97, 13.6], [-2.87, 0.01, 15.26], [-12.42, 3.03, 15.26], [-10.51, 6.06, 15.26], [-12.42, 6.07, 15.26], [-10.51, 8.02, 15.26], [-4.78, 4.11, 15.26], [-2.87, 1.97, 15.26], [-11.47, 0.01, 16.91], [-3.82, 3.03, 16.91], [-13.38, 6.06, 16.91], [-3.82, 6.07, 16.91], [-13.38, 8.02, 16.91], [-1.91, 4.11, 16.91], [-11.47, 1.97, 16.91], [-2.87, 0.01, 18.57], [-12.42, 3.03, 18.57], [-10.51, 6.06, 18.57], [-12.42, 6.07, 18.57], [-10.51, 8.02, 18.57], [-4.78, 4.11, 18.57], [-2.87, 1.97, 18.57], [-11.45, 0.07, 20.17], [-3.81, 3.06, 20.22], [-13.39, 6.03, 20.2], [-3.84, 6.03, 20.22], [-13.42, 7.99, 20.18], [-1.91, 4.1, 20.23], [-11.45, 2.02, 20.21], [-2.84, 0.01, 21.93], [-12.43, 3.02, 21.95], [-10.47, 6.06, 21.87], [-12.37, 6.09, 21.81], [-10.5, 8.07, 21.77], [-4.81, 4.12, 21.92], [-2.85, 1.96, 21.84], [-15.18, 8.4, 23.36], [-3.81, 3.04, 23.49], [-13.4, 6.06, 23.43], [-3.8, 6.39, 23.44], [-13.29, 8.0, 23.46], [-2.04, 4.19, 23.46], [-11.33, 1.73, 23.29], [-5.37, 0.28, 7.26], [-9.53, 3.44, 7.15], [-7.84, 6.02, 7.16], [-9.68, 5.73, 7.03], [-7.63, 7.83, 6.92], [-7.58, 4.18, 6.89], [-5.42, 2.14, 7.0], [-12.37, 8.57, 8.54], [-6.66, 3.05, 8.56], [-4.81, 6.09, 8.64], [-6.7, 6.1, 8.71], [-4.71, 8.07, 8.53], [-10.59, 4.14, 8.88], [-8.55, 2.0, 8.56], [-9.53, 8.55, 10.31], [-9.55, 2.96, 10.32], [-7.65, 6.05, 10.32], [-9.55, 6.18, 10.3], [-7.6, 8.07, 10.26], [-7.68, 4.1, 10.29], [-5.75, 1.94, 10.29], [-8.6, 0.01, 11.95], [-6.69, 3.03, 11.95], [-4.78, 6.06, 11.95], [-6.69, 6.07, 11.95], [-4.78, 8.02, 11.95], [-10.51, 4.11, 11.95], [-8.6, 1.97, 11.95], [-5.73, 0.01, 13.6], [-9.55, 3.03, 13.6], [-7.64, 6.06, 13.6], [-9.55, 6.07, 13.6], [-7.64, 8.02, 13.6], [-7.64, 4.11, 13.6], [-5.73, 1.97, 13.6], [-8.6, 0.01, 15.26], [-6.69, 3.03, 15.26], [-4.78, 6.06, 15.26], [-6.69, 6.07, 15.26], [-4.78, 8.02, 15.26], [-10.51, 4.11, 15.26], [-8.6, 1.97, 15.26], [-5.73, 0.01, 16.91], [-9.55, 3.03, 16.91], [-7.64, 6.06, 16.91], [-9.55, 6.07, 16.91], [-7.64, 8.02, 16.91], [-7.64, 4.11, 16.91], [-5.73, 1.97, 16.91], [-8.6, 0.01, 18.57], [-6.69, 3.03, 18.57], [-4.78, 6.06, 18.57], [-6.69, 6.07, 18.57], [-4.78, 8.02, 18.57], [-10.51, 4.11, 18.57], [-8.6, 1.97, 18.57], [-5.69, 0.03, 20.17], [-9.54, 3.08, 20.2], [-7.63, 6.02, 20.24], [-9.54, 6.03, 20.2], [-7.62, 8.01, 20.26], [-7.6, 4.08, 20.24], [-5.69, 1.98, 20.18], [-12.4, 8.48, 21.81], [-6.64, 2.87, 21.93], [-4.8, 6.05, 21.89], [-6.71, 6.1, 21.92], [-4.81, 8.05, 21.76], [-10.52, 4.11, 21.92], [-8.56, 1.85, 21.72], [-9.3, 8.39, 23.39], [-9.55, 2.8, 23.32], [-7.69, 5.77, 23.52], [-9.41, 6.41, 23.36], [-7.17, 7.79, 23.84], [-7.82, 3.92, 23.35], [-5.45, 1.72, 23.33], [-5.48, 5.57, 46.86], [-3.84, 3.66, 45.79], [-5.93, 1.9, 45.81], [-2.66, 4.97, 44.96], [-6.02, 6.14, 45.18], [-4.2, 6.13, 44.57], [-6.27, 4.34, 44.59], [-4.67, 2.44, 43.38], [-2.58, 4.22, 43.15], [-7.7, 4.51, 42.08], [-4.96, 4.86, 42.06], [-6.49, 5.97, 41.49], [-3.15, 4.87, 41.44], [-6.12, 2.74, 40.84], [-3.35, 3.08, 40.83], [-3.68, 5.46, 39.7], [-6.38, 5.17, 39.57], [-4.79, 3.27, 38.43], [-2.03, 3.6, 38.42], [-3.56, 4.69, 37.82], [-6.91, 5.76, 37.82], [-5.09, 5.77, 37.22], [-7.11, 3.96, 37.21], [-5.52, 2.06, 36.07], [-3.44, 3.91, 35.94], [-3.76, 6.3, 34.81], [-5.79, 4.49, 34.79], [-7.32, 5.58, 34.19], [-3.97, 4.5, 34.19], [-2.16, 4.52, 33.59], [-4.17, 2.71, 33.58], [-4.5, 5.09, 32.44], [-7.2, 4.8, 32.32], [-5.61, 2.9, 31.18], [-2.85, 3.23, 31.17], [-4.4, 4.34, 30.58], [-7.73, 5.39, 30.58], [-5.92, 5.45, 29.95], [-3.17, 5.74, 29.93], [-6.3, 1.63, 28.76], [-4.26, 3.68, 28.7], [-4.62, 6.01, 27.13], [-6.51, 4.15, 27.46], [-8.0, 5.41, 27.01], [-4.7, 4.09, 26.86], [-2.87, 3.95, 26.29], [-4.79, 2.2, 26.56], [-4.98, 4.26, 24.96], [-3.57, 1.28, 46.86], [-5.75, 7.94, 45.79], [-7.84, 6.19, 45.81], [-0.75, 0.68, 44.96], [-4.11, 1.86, 45.18], [-2.29, 1.84, 44.57], [-4.36, 0.05, 44.59], [-6.58, 6.72, 43.38], [-4.49, 8.51, 43.15], [-5.79, 0.23, 42.08], [-3.05, 0.57, 42.06], [-4.58, 1.68, 41.49], [-1.24, 0.59, 41.44], [-8.03, 7.03, 40.84], [-5.26, 7.36, 40.83], [-1.77, 1.17, 39.7], [-4.46, 0.88, 39.57], [-6.7, 7.56, 38.43], [-3.94, 7.89, 38.42], [-1.65, 0.4, 37.82], [-4.99, 1.47, 37.82], [-3.18, 1.49, 37.22], [-9.02, 8.25, 37.21], [-7.43, 6.35, 36.07], [-5.35, 8.2, 35.94], [-1.85, 2.01, 34.81], [-3.88, 0.2, 34.79], [-5.41, 1.29, 34.19], [-2.06, 0.22, 34.19], [-0.25, 0.23, 33.59], [-6.09, 6.99, 33.58], [-2.59, 0.81, 32.44], [-5.29, 0.51, 32.32], [-7.52, 7.19, 31.18], [-4.76, 7.52, 31.17], [-2.47, 0.06, 30.65], [-5.81, 1.09, 30.55], [-3.98, 1.02, 29.88], [-1.29, 1.42, 29.92], [-8.28, 6.04, 28.87], [-7.08, 7.23, 26.98], [-2.41, 1.09, 27.27], [-5.08, -0.01, 25.63], [-6.18, 0.86, 26.96], [-6.78, 8.58, 25.59], [-4.71, 8.26, 25.49], [-7.2, 5.5, 25.27], [-2.58, 1.67, 24.64], [-10.26, 3.42, 46.86], [-8.62, 1.51, 45.79], [-14.53, 8.33, 45.81], [-7.44, 2.82, 44.96], [-10.8, 4.0, 45.18], [-8.98, 3.99, 44.57], [-11.05, 2.19, 44.59], [-9.45, 0.29, 43.38], [-7.36, 2.08, 43.15], [-12.48, 2.37, 42.08], [-9.74, 2.72, 42.06], [-11.27, 3.82, 41.49], [-7.93, 2.73, 41.44], [-10.89, 0.6, 40.84], [-8.13, 0.93, 40.83], [-8.46, 3.32, 39.7], [-11.15, 3.03, 39.57], [-9.56, 1.13, 38.43], [-6.81, 1.46, 38.42], [-8.34, 2.55, 37.82], [-11.68, 3.62, 37.82], [-9.87, 3.63, 37.22], [-11.88, 1.82, 37.21], [-14.12, 8.49, 36.07], [-8.22, 1.77, 35.94], [-8.54, 4.16, 34.81], [-10.56, 2.35, 34.79], [-12.09, 3.44, 34.19], [-8.75, 2.36, 34.19], [-6.94, 2.37, 33.59], [-8.95, 0.56, 33.58], [-9.28, 2.95, 32.44], [-11.98, 2.66, 32.32], [-10.39, 0.76, 31.18], [-7.63, 1.09, 31.17], [-9.16, 2.17, 30.57], [-12.51, 3.24, 30.57], [-10.69, 3.25, 29.96], [-7.9, 3.58, 29.99], [-3.62, 8.1, 28.8], [-8.97, 1.29, 28.73], [-9.12, 3.8, 27.67], [-11.29, 1.93, 27.6], [-1.53, 2.78, 27.13], [-9.45, 2.03, 27.02], [-7.65, 1.98, 26.28], [-9.8, 0.27, 26.25], [-9.95, 2.87, 25.38], [-12.17, 7.71, 46.86], [-10.53, 5.8, 45.79], [-12.62, 4.04, 45.81], [-9.35, 7.11, 44.96], [-12.71, 8.29, 45.18], [-10.89, 8.27, 44.57], [-12.96, 6.48, 44.59], [-11.36, 4.58, 43.38], [-9.27, 6.37, 43.15], [-14.39, 6.66, 42.08], [-11.65, 7.0, 42.06], [-13.18, 8.11, 41.49], [-9.84, 7.02, 41.44], [-12.8, 4.89, 40.84], [-10.04, 5.22, 40.83], [-10.37, 7.6, 39.7], [-13.06, 7.31, 39.57], [-11.47, 5.41, 38.43], [-8.72, 5.75, 38.42], [-10.25, 6.83, 37.82], [-13.59, 7.9, 37.82], [-11.78, 7.92, 37.22], [-13.8, 6.11, 37.21], [-12.21, 4.2, 36.07], [-10.13, 6.06, 35.94], [-10.45, 8.44, 34.81], [-12.47, 6.63, 34.79], [-14.01, 7.72, 34.19], [-10.66, 6.65, 34.19], [-8.85, 6.66, 33.59], [-10.86, 4.85, 33.58], [-11.19, 7.24, 32.44], [-13.89, 6.94, 32.32], [-12.3, 5.04, 31.18], [-9.54, 5.38, 31.17], [-11.08, 6.45, 30.54], [-14.42, 7.53, 30.55], [-12.62, 7.53, 29.93], [-9.86, 7.87, 29.91], [-13.06, 3.81, 28.83], [-11.04, 5.72, 28.65], [-11.25, 7.96, 27.2], [-13.44, 6.3, 27.31], [-3.48, 7.57, 26.91], [-11.58, 6.09, 26.82], [-9.75, 5.95, 26.25], [-11.83, 4.22, 26.42], [-12.13, 6.39, 24.96]], "largest_force_eV_per_A": 0.072}, "notes_on_the_results": {"warnings": ["ZnPdF₆'s bare levels, and so the dipole, are those of its partly filled plane, and may be far from a real surface's. So may the line-up, where the crystals hardly bond.", "The joined cell has rearranged, moving an atom of F in ZnPdF₆ by 2.0 Å, and another search could end elsewhere.", "The crystals have begun to react or mix, and the values include that. These atoms have lost at least half of their shortest bonds to their own crystal, and are bonded to the other: 1 F of ZnPdF₆ (from Pd to Ga)."]}, "run_times": ["structure search with the learned potential PET-MAD and D3 (346 atoms): 945 s on 16 vCPUs (Intel Xeon).", "r²SCAN+rVV10 potentials and edges of a bulk crystal in our DFT code, 2 runs (7 to 8 atoms): 7 to 8 s each on 16 vCPUs (AMD EPYC).", "HSE06 band edges of a bulk crystal in our DFT code, 2 runs (7 to 8 atoms): 10 to 15 s each on 16 vCPUs (AMD EPYC).", "r²SCAN+rVV10 relaxation of a slab in our DFT code, 3 runs (154 to 346 atoms): 151 to 1,993 s each on 16 vCPUs (AMD EPYC).", "r²SCAN+rVV10 single point of a slab in our DFT code (346 atoms): 585 s on 60 vCPUs (Intel Xeon).", "r²SCAN+rVV10 single point of a slab in our DFT code, 2 runs (154 to 192 atoms): 88 to 195 s each on 16 vCPUs (AMD EPYC)."]}